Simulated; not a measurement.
{"property": "local vibrational modes of a defect", "host": "monoclinic ZrO₂", "formula": "ZrO2", "defect": "N on a site of O paired with N on a site of O", "symbol": "N_O–N_O", "charge": "+2", "space_group_of_the_host": "P2_1/c", "series": ["Local modes of N on a site of O paired with another defect, in monoclinic ZrO₂", "Local modes of N_O–N_O in monoclinic ZrO₂, by charge", "Local modes of N_O–N_O(+2) across hosts"], "method": "Every value is calculated by DFT, and not measured, in the plane-wave PAW program VASP 6.6.1, and is in the meta-GGA r²SCAN unless it's under another method's name. The cell has 72 sites, on the lattice of r²SCAN in our DFT code, with one mean-value k-point, a cutoff of 500 eV and the PAW files N_GW_new, O_GW_new and Zr_sv_GW. Its charge has a uniform background, and its forces no correction for that. Each run began with a rough one in PBEsol, from neutral atoms, whose mismatch in charge can set off a BRMIX warning there. The form and spin that it starts from were the lowest at this charge in HSE06, in a search of many sites, shapes and spins in our DFT code, on an earlier build, in which this charge is stable for some Fermi levels. That leaves out states whose carrier spreads into the host's bands. Such a search misses a lower form in about 4% of cases. r²SCAN relaxed that start, and moved each light atom (N#2 and N#1) by ±0.02 Å along three axes. The other force constants began as the perfect supercell's in r²SCAN, with guessed springs for new bonds. Those that a local mode needs were then calculated, by further moves along it, until at least 95% of it lay along calculated moves. That analysis is by our own code. To compare methods, the screened hybrid HSE06 and the GGAs PBEsol and RPBE were each set to relax the defect in that cell, and to move it there along the highest of those modes, up to three (only the highest of a degenerate set), allowing for a small change in their shape. All keep that one lattice. Each method's own would change its values. There is no dispersion term, spin–orbit coupling, temperature or zero-point expansion of the lattice.", "lab_check": "For modes of heavier atoms, r²SCAN passed a check against 45 measured lines in semiconductors, with none in an oxide. It found no mode for one. Its harmonic values of the rest were 2.0% off on average and 9% at worst, and its changes between defects in one host were 8% off, with the right sign in 269 of the 270 that were over 3%. HSE06 was about 2% off, and PBEsol and RPBE 3 to 4% too low. Over both H and heavier atoms, 45 isotope shifts were 4.6% off. Most of the measured lines were read in abstracts, reviews and tables, and no mode in a gap of the host's bands was among them.", "known_error": "In 95 defects in oxides, nitrides and other crystals with wide gaps, a cell of about twice this size changed local modes by 0.5% on average and 2.6% at most, but for one that relaxed otherwise. A 2×2×2 k-mesh changed those of about 120 defects by 0.2% on average and 3% at most. Harder PAW files at 950 eV changed 115 defects' modes by 0.5% on average and 7% at most. Moving every atom changed three defects' by at most 0.2%. A mode near a band's edge can count as local in one cell and not in another, and one can be missed if it's weakly localised, above all in a gap, or if it lies mostly on a displaced neighbour. Under 1,000 cm⁻¹ HSE06's values, which come from its forces, are now and then rough. ", "definitions": "A local mode here lies outside the perfect crystal's phonon bands (over 1% above their top, or in a gap and 2.5% clear of them), and has at least 30% of its kinetic energy on the light atoms and their neighbours. The defect's other atoms may have modes of their own, which are given apart, and only where they were calculated and lie over 2% above the bands. The point group is that of the atoms within about 3 Å of the defect, to 0.05 Å. Modes that it makes degenerate are given as one, at their mean, since the cell's shape and its k-points can split them, and can lower the point group too. Wavenumbers are harmonic unless they're called anharmonic, and are for each element's commonest isotope. Whether a mode shows in infrared absorption or Raman scattering isn't calculated. A light atom's force constants and own wavenumbers are with every other atom held, along its three principal axes, and aren't lines of a spectrum. Its quartiles are those of the wavenumbers among which its kinetic energy along that axis is shared once all atoms move. Inside the host's bands these are rough, since they rest mostly on the perfect crystal's force constants, and are no sharp lines. A small v is a vacancy.", "notes": ["In the search another spin lay within about 0.1 eV, so its spin is undecided."], "structure_in_r²SCAN": {"shape": "One N lies 0.80 Å from a 3-fold site of O, with 1 N at 1.26 Å, 3 Zr at 2.28 to 2.38 Å and 4 O at 2.62 to 2.67 Å. One N lies 0.95 Å from a 3-fold site of O, with 1 N at 1.26 Å, 2 Zr at 2.24 to 2.28 Å and 5 O at 2.68 to 2.88 Å. Those two atoms are 1.26 Å apart.", "point_group": "C1", "atoms_Å": {"N#1": "0.000 0.000 0.000", "N#2": "-0.074 0.386 1.196", "Zr#3": "1.228 -1.412 1.466", "Zr#4": "-1.981 1.474 1.797", "Zr#5": "1.601 1.060 -1.230", "Zr#6": "-1.494 -1.660 -0.753"}, "largest_force_left_eV/Å": 0.009}, "electrons_in_r²SCAN": {"net_spin_μB": 2, "moments_in_the_atoms'_spheres_μB": {"N#1": 0.51, "N#2": 0.59, "Zr#3": 0.07, "Zr#6": 0.05}, "least_gap_within_one_spin_at_the_k_point_eV": 2.81, "energies_of_other_net_spins_above_it_unrelaxed_eV": {"0 μB, with every electron paired (opposed spins weren't tried, and may lie lower)": 0.6, "4 μB": 4.45}}, "top_of_the_host's_phonon_bands_in_r²SCAN": "806 cm⁻¹, from the force constants of a perfect cell of 144 sites. Those lack the long-range field of the longest longitudinal optical waves, which may lie higher, or in a gap. Without that field a gap among the optical bands can also close, and a mode in it then isn't listed.", "local_modes": [{"r²SCAN_wavenumber_cm⁻¹": 1459, "degeneracy": 1, "lies": "81% above the host's phonon bands", "motion": "It mainly stretches N#2–N#1.", "shares_of_its_kinetic_energy": {"N#1": 0.5, "N#2": 0.5}, "moves_for_a_longest_of_1": {"N#1": "0.05 -0.30 -0.95", "N#2": "-0.09 0.33 0.93"}, "changes_of_bonds_with_those_moves": {"N#1–N#2": 1.99, "N#2–Zr#3": 0.21, "N#2–Zr#4": -0.48, "N#1–Zr#5": -0.41, "N#1–Zr#6": -0.48, "N#1–Zr#3": 0.39}, "isotopes_in_r²SCAN": [{"change": "¹⁵N in place of ¹⁴N at N#2 and N#1", "wavenumber_cm⁻¹": 1410, "shift_cm⁻¹": -49.3}], "by_method_cm⁻¹": {"r²SCAN": 1459, "HSE06": 1525, "PBEsol": 1463, "RPBE": 1437}, "methods'_range_as_%_of_their_mean": 6.0}], "light_atoms_in_r²SCAN": [{"atom": "N#2", "neighbours_Å": {"N#1": 1.259, "Zr#3": 2.236, "Zr#4": 2.276}, "principal_axes": [{"axis": "-0.11 0.37 0.92", "force_constant_eV/Å²": 56.3, "own_wavenumber_cm⁻¹": 1045, "quartiles_cm⁻¹": [190, 660, 1460]}, {"axis": "-0.73 0.60 -0.33", "force_constant_eV/Å²": 12.6, "own_wavenumber_cm⁻¹": 494, "quartiles_cm⁻¹": [470, 500, 530]}, {"axis": "0.68 0.71 -0.20", "force_constant_eV/Å²": 5.02, "own_wavenumber_cm⁻¹": 312, "quartiles_cm⁻¹": [250, 290, 350]}]}, {"atom": "N#1", "neighbours_Å": {"N#2": 1.259, "Zr#5": 2.28, "Zr#6": 2.357, "Zr#3": 2.377}, "principal_axes": [{"axis": "-0.06 0.27 0.96", "force_constant_eV/Å²": 56.8, "own_wavenumber_cm⁻¹": 1050, "quartiles_cm⁻¹": [190, 1460, 1460]}, {"axis": "0.80 0.59 -0.12", "force_constant_eV/Å²": 11.5, "own_wavenumber_cm⁻¹": 472, "quartiles_cm⁻¹": [430, 470, 520]}, {"axis": "-0.60 0.76 -0.25", "force_constant_eV/Å²": 8.39, "own_wavenumber_cm⁻¹": 404, "quartiles_cm⁻¹": [350, 410, 450]}]}], "bonds_by_method_Å": {"N#1–N#2": {"r²SCAN": 1.259, "HSE06": 1.252, "PBEsol": 1.258, "RPBE": 1.266}}, "host_crystal": {"primitive_cell_Å": ["5.1534 0.0000 -0.0098", "0.0000 5.2249 0.0000", "-0.8617 0.0000 5.2606"], "supercell_matrices": {"72 sites": [[-1, 1, 1], [-1, -1, 1], [1, 0, 2]]}}, "run_times": ["r²SCAN relaxation, force constants and local modes, in VASP, in the small cell (72 atoms): 2,834 s on 16 vCPUs (Intel Xeon).", "HSE06 relaxation and displacements, in VASP, in the small cell (72 atoms): 4,837 s on 32 vCPUs (AMD EPYC).", "PBEsol relaxation and displacements, in VASP, in the small cell (72 atoms): 579 s on 16 vCPUs (AMD EPYC).", "RPBE relaxation and displacements, in VASP, in the small cell (72 atoms): 996 s on 16 vCPUs (AMD EPYC).", "r²SCAN single point at another spin, in VASP, in the small cell, 2 runs (72 atoms): 101 to 218 s each on 16 vCPUs (Intel Xeon)."]}